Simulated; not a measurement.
{"formula": "GaCr5S8", "space_group": "Cm", "property": "altermagnetism and spin splitting", "method": {"name": "r²SCAN", "program": "dft", "known_error": "Its classing of a given order agreed with a second analysis for all 137 antiferromagnets in our tests, so it is as sure as the calculated order and structure."}, "notes": ["The remaining notes are on the crystal's structure and ground state.", "r²SCAN can choose the wrong magnetic order, or give one to a crystal that really has none."], "caution": "The crystal's structure or ground state is in some doubt; see the notes after the results.", "structure": {"cell": {"a": 17.954, "b": 3.462, "c": 8.618, "beta": 104.85}, "sites": [["Ga", "2a", 0, 0, 0], ["Cr", "2a", 0.115, 0, 0.4338], ["Cr", "2a", 0.1575, 0, 0.7844], ["Cr", "2a", 0.4505, 0, 0.4524], ["Cr", "2a", 0.7489, 0, 0.1205], ["Cr", "2a", 0.8, 0, 0.4783], ["S", "2a", 0.0287, 0, 0.6006], ["S", "2a", 0.2178, 0, 0.3006], ["S", "2a", 0.2798, 0, -0.0369], ["S", "2a", 0.3701, 0, 0.6326], ["S", "2a", 0.5406, 0, 0.2807], ["S", "2a", 0.6233, 0, 0.9429], ["S", "2a", 0.6938, 0, 0.6114], ["S", "2a", 0.8784, 0, 0.2949]], "relaxed_in": "r²SCAN", "starting_structure": "a guess, made by putting other elements into another crystal's structure, and relaxing or resizing it with learned potentials"}, "values": {"is_altermagnet": false, "largest_spin_moment_within_a_sphere_μB": 2.72}, "ground_state": {"method": "r²SCAN", "program": "dft", "energy_above_hull_meV_per_atom": 63, "magnetic_order": "antiferromagnetic"}, "notes_on_the_results": {"notes": ["In the calculated order, spins are opposed in all of the Cr1–Cr2 pairs at 2.92 Å and in all of the Cr4–Cr5 pairs at 2.98 Å. An element's sites are numbered as they come in the structure. The real crystal's pattern can be another.", "It isn't an altermagnet, since a translation takes one spin's atoms to the other's, which makes the two spins' bands the same at every k-point. None of the orders that were searched is one.", "The remaining notes are on the crystal's structure and ground state.", "The crystal's relaxation moved far from the starting structure.", "The crystal lies 63 meV per atom above another structure of this formula, one built by analogy with a form of CuGaCr₄S₈, in space group F-43m.", "Against the structure on which the magnetic orders were first compared, the lowest one's relaxation strains the crystal by up to 1.2% and shifts atoms by up to 0.10 Å.", "Without a U, the gap in r²SCAN of a compound with moments on an open d shell can be several times too narrow."]}}